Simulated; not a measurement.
{"material": "F-43m BN(110) on I-42d CuGaS₂(110)", "family": "junctions of semiconductors and insulators", "design": {"substrate": "CuGaS2", "film": "BN F-43m", "fit": 1}, "method": "One abrupt interface between two stoichiometric slabs in vacuum, at 0 K, with the film strained to the substrate. Indices are on the axes of each space group's standard setting. Each crystal was relaxed beforehand in r²SCAN+rVV10 in VASP. The learned potential PET-MAD ranked its faces and endings, and with D3 chose the arrangement, and but for magnetic metals and some other magnets set the film's thinning and inner displacements and each slab's far face, which DFT holds as they are. r²SCAN+rVV10 in our DFT code (PAW, 480 eV, dipole correction) relaxed up to 6 Å on each side of the interface, and the same atoms of each slab alone, for up to three pairs of endings. The values are those of the pair with the highest work of separation less the cost of its two cuts, which is the potential's less what the bare slabs gain in DFT. Band edges are those of the unstrained bulk crystals in HSE06, plus any spin–orbit shift from r²SCAN in VASP, lined up by the atoms' potentials in each slab's middle, and followed to the interface along any field there.", "check_against_measurements": {"summary": "The valence offsets were compared with published measurements on 103 pairs, whatever face was measured, and the conduction offsets on 40, many of them derived from measured gaps. They were 0.91 and 0.93 eV off (root mean square). Half of the valence offsets were within 0.38 eV, but 19 missed by over 1 eV, and the worst by 3.9 eV. Sorted afterwards, those with a face that is said to be made neutral by a partly filled plane, or with a warning of a field, did no better than predicting no change, and those with a gap of over 6 eV were about 1.2 eV off. The work and the dipole are unchecked. About a fifth of the library was added after this comparison: most of its magnets, ordered alloys and semimetals, every crystal of over 24 atoms, and those with Pr, Nd or a noble gas.", "properties": {"valence offset": {"bar": "missed, with a mean error in a change of 0.92 eV, against a bar of 0.35 and 1.76 for predicting no change", "least_change_taken_as_resolved": "0.95 eV"}, "conduction offset": {"bar": "missed, with a mean error in a change of 0.70 eV, against a bar of 0.35 and 1.42 for predicting no change", "least_change_taken_as_resolved": "0.95 eV"}}}, "known_limit": "Our DFT code often warns that a k-mesh, which is shifted off Γ, lacks the crystal's symmetry. For 107 bulk crystals with that warning, the HSE06 gaps were within 0.1 eV of VASP's. Its effect on the slabs is untested.", "warnings": ["Nothing tests how far the two crystals would react in time, or whether this interface could be grown. Other faces, endings or oxygen contents can give very different values."], "substrate": {"formula": "CuGaS2", "space_group": "I-42d", "lattice_lengths_A": [5.306, 5.306, 10.462], "face": "(110)", "cells_in_the_ending": 1, "outer_planes_before_relaxing": "CuGaS₂, CuGaS₂ at 1.9 Å", "on_the_relaxed_bare_face": "each element's outermost atom lies at a depth of 0.0 Å for S, 0.8 Å for Cu and 0.8 Å for Ga", "hse06_gap_eV": 2.18, "r2scan_rvv10_gap_without_spin_orbit_coupling_eV": 1.28, "spin_orbit_coupling_included": true, "bare_ionisation_energy_eV": 6.04, "bare_electron_affinity_eV": 3.85}, "film": {"formula": "BN", "space_group": "F-43m", "lattice_lengths_A": [3.611, 3.611, 3.611], "face": "(110)", "cells_in_the_ending": 1, "outer_planes_before_relaxing": "BN, BN at 1.3 Å, BN at 2.6 Å", "on_the_relaxed_bare_face": "each element's outermost atom lies at a depth of 0.0 Å for N and 0.2 Å for B", "note": "The lattice lengths are the unstrained crystal's, and the bare levels the strained film's.", "hse06_gap_eV": 5.79, "r2scan_rvv10_gap_without_spin_orbit_coupling_eV": 4.96, "spin_orbit_coupling_included": false, "bare_ionisation_energy_eV": 8.09, "bare_electron_affinity_eV": 2.3}, "fit": "4 cells of BN(110) on 1 of CuGaS₂(110), with [1-1-1] along [1-11], in 39.2 Å² and 136 atoms; the film is strained by +3.9% and +2.5% in the plane and −0.6% along its normal", "values": {"valence_offset_eV": -1.73, "conduction_offset_eV": 1.88, "work_of_separation_J_per_m2": 0.98, "shortest_distance_across_A": 1.98, "interface_dipole_eV": 0.32, "alignment": "straddling (type I), with the lower conduction edge in CuGaS₂ and the higher valence edge in CuGaS₂"}, "standard_errors": {}, "definitions": {"valence_offset_eV": "The film's valence edge less the substrate's.", "conduction_offset_eV": "The film's conduction edge less the substrate's.", "work_of_separation_J_per_m2": "The energy to part the interface into two relaxed slabs, with the film still strained.", "shortest_distance_across_A": "The shortest distance between an atom of the substrate and one of the film.", "interface_dipole_eV": "How far joining raises the film's levels against the substrate's, from where a common vacuum level puts them."}, "search": ["the learned potential PET-MAD, with D3's dispersion, relaxed 32 placings, and has a work of separation of 1.02 J/m² for this one", "CuGaS₂ ends, before relaxing and in one cell of its face, in CuGaS₂, CuGaS₂ at 1.9 Å", "BN ends, before relaxing and in one cell of its face, in BN, BN at 1.3 Å, BN at 2.6 Å"], "other_endings": [], "bonding": "shortest distance across 1.98 Å (N–Ga, the film's atom first); contacts within 1.17 times their covalent radii and 0.7 Å of both atoms' shortest: N–Ga 2.5 per nm² at 1.98 Å, B–S 5.1 per nm² at 2.02–2.12 Å, N–Cu 2.5 per nm² at 2.04 Å", "structure": {"cell_A": [[6.437, 0.0, 0.0], [-2.065, 6.097, 0.0], [0.0, 0.0, 50.4]], "symbols": "S Cu Ga S S Cu Ga S S Cu Ga S S Cu Ga S S Cu Ga S S Cu Ga S S Cu Ga S S Cu Ga S S Cu Ga S S Cu Ga S S Cu Ga S S Cu Ga S B N B N B N B N B N B N B N B N B N B N B N B N B N B N B N B N B N B N B N B N B N B N B N B N B N B N B N B N B N B N B N B N B N B N B N B N B N B N B N B N B N B N B N B N", "substrate_atoms": 48, "positions_from_the_learned_potential_A": [[-1.05, 5.41, 7.85], [5.07, 3.24, 8.37], [2.93, 0.37, 8.37], [3.25, 2.34, 7.52], [0.09, 2.28, 9.75], [2.35, 2.87, 9.54], [4.31, 6.09, 9.72], [2.2, 5.25, 9.72], [3.26, 2.29, 11.59], [1.14, 6.09, 11.58], [-1.01, 3.06, 11.6], [-1.02, 5.35, 11.6], [2.22, 5.34, 13.47], [0.0, 0.0, 13.47], [2.19, 3.05, 13.47], [0.03, 2.29, 13.48], [-1.0, 5.33, 15.35], [5.4, 3.05, 15.35], [3.22, 0.0, 15.35], [3.25, 2.29, 15.35], [0.03, 2.29, 17.22], [2.19, 3.05, 17.23], [0.0, 0.0, 17.23], [2.22, 5.33, 17.23], [3.25, 2.29, 19.1], [3.22, 0.0, 19.1], [5.4, 3.05, 19.1], [-1.0, 5.34, 19.1], [2.22, 5.34, 20.97], [0.0, 0.0, 20.98], [2.19, 3.05, 20.98], [0.03, 2.29, 20.98], [-1.0, 5.33, 22.85], [5.4, 3.05, 22.85], [3.22, 0.0, 22.85], [3.25, 2.29, 22.85], [0.02, 2.29, 24.74], [2.18, 3.04, 24.72], [4.37, 6.1, 24.73], [2.22, 5.33, 24.72], [3.25, 2.29, 26.61], [3.22, 0.05, 26.54], [5.37, 3.07, 26.6], [-0.95, 5.33, 26.57], [2.19, 5.36, 28.4], [-2.01, 6.07, 28.34], [2.17, 3.19, 28.38], [0.08, 2.21, 28.38], [2.61, 1.45, 42.68], [1.93, 2.74, 42.88], [2.53, 3.58, 41.71], [4.12, 3.55, 41.7], [4.68, 4.34, 40.37], [1.98, 2.81, 40.38], [2.52, 3.57, 39.13], [4.13, 3.57, 39.13], [2.49, 1.29, 37.86], [1.98, 2.81, 37.86], [2.52, 3.57, 36.59], [4.13, 3.57, 36.59], [4.68, 4.34, 35.32], [1.98, 2.81, 35.32], [2.52, 3.57, 34.05], [4.13, 3.57, 34.05], [4.69, 4.34, 32.82], [1.98, 2.81, 32.78], [2.53, 3.59, 31.51], [4.12, 3.56, 31.49], [4.81, 4.5, 30.53], [1.96, 2.74, 30.29], [2.67, 6.02, 42.68], [4.05, 1.22, 42.88], [4.65, 2.05, 41.71], [-0.2, 2.03, 41.7], [0.37, 2.82, 40.37], [4.1, 1.29, 40.38], [4.65, 2.05, 39.13], [-0.18, 2.05, 39.13], [2.55, 5.86, 37.86], [4.1, 1.29, 37.86], [4.65, 2.05, 36.59], [-0.18, 2.05, 36.59], [0.37, 2.81, 35.32], [4.1, 1.29, 35.32], [4.65, 2.05, 34.05], [-0.18, 2.05, 34.05], [0.36, 2.81, 32.79], [4.1, 1.29, 32.8], [4.65, 2.04, 31.49], [-0.2, 2.03, 31.49], [0.36, 2.89, 30.32], [4.05, 1.25, 30.32], [0.48, 2.97, 42.68], [-0.2, 4.27, 42.88], [0.4, 5.1, 41.71], [1.99, 5.07, 41.7], [2.56, 5.86, 40.37], [-0.15, 4.34, 40.38], [0.4, 5.1, 39.13], [2.01, 5.1, 39.13], [0.37, 2.81, 37.86], [-0.15, 4.34, 37.86], [0.4, 5.1, 36.59], [2.01, 5.1, 36.59], [2.55, 5.86, 35.32], [-0.15, 4.34, 35.32], [0.4, 5.1, 34.05], [2.01, 5.1, 34.05], [2.55, 5.86, 32.79], [-0.15, 4.33, 32.8], [0.4, 5.08, 31.5], [1.99, 5.07, 31.49], [2.58, 5.93, 30.29], [-0.2, 4.29, 30.34], [4.79, 4.5, 42.68], [4.11, 5.79, 42.88], [0.34, 0.53, 41.71], [1.93, 0.5, 41.7], [2.5, 1.29, 40.37], [4.17, 5.86, 40.38], [0.34, 0.52, 39.13], [1.95, 0.53, 39.13], [4.68, 4.34, 37.86], [4.16, 5.86, 37.86], [0.34, 0.52, 36.59], [1.95, 0.53, 36.59], [2.49, 1.29, 35.32], [4.16, 5.86, 35.32], [0.34, 0.52, 34.05], [1.95, 0.53, 34.05], [2.5, 1.29, 32.82], [4.16, 5.86, 32.8], [0.33, 0.53, 31.5], [1.93, 0.5, 31.5], [2.63, 1.41, 30.54], [4.15, 5.8, 30.32]], "relaxed_positions_A": [[-1.05, 5.41, 7.85], [5.07, 3.24, 8.37], [2.93, 0.37, 8.37], [3.25, 2.34, 7.52], [0.09, 2.28, 9.75], [2.35, 2.87, 9.54], [4.31, 6.09, 9.72], [2.2, 5.25, 9.72], [3.26, 2.29, 11.59], [1.14, 6.09, 11.58], [-1.01, 3.06, 11.6], [-1.02, 5.35, 11.6], [2.22, 5.34, 13.47], [0.0, 0.0, 13.47], [2.19, 3.05, 13.47], [0.03, 2.29, 13.48], [-1.0, 5.33, 15.35], [5.4, 3.05, 15.35], [3.22, 0.0, 15.35], [3.25, 2.29, 15.35], [0.03, 2.29, 17.22], [2.19, 3.05, 17.23], [0.0, 0.0, 17.23], [2.22, 5.33, 17.23], [3.25, 2.29, 19.1], [3.22, 0.0, 19.1], [5.4, 3.05, 19.1], [-1.0, 5.34, 19.1], [2.22, 5.34, 20.97], [0.0, 0.0, 20.98], [2.19, 3.05, 20.98], [0.03, 2.29, 20.98], [-1.0, 5.33, 22.85], [5.4, 3.05, 22.85], [3.22, 0.0, 22.85], [3.25, 2.29, 22.85], [0.02, 2.29, 24.74], [2.17, 3.05, 24.72], [4.37, 6.1, 24.72], [2.22, 5.33, 24.72], [3.24, 2.3, 26.61], [3.23, 0.07, 26.56], [5.37, 3.08, 26.59], [-0.94, 5.33, 26.56], [2.2, 5.38, 28.4], [-1.97, 6.07, 28.34], [2.15, 3.2, 28.38], [0.07, 2.2, 28.37], [2.6, 1.44, 42.7], [1.93, 2.74, 42.9], [2.52, 3.57, 41.74], [4.11, 3.54, 41.72], [4.68, 4.33, 40.39], [1.98, 2.81, 40.4], [2.52, 3.57, 39.15], [4.13, 3.57, 39.15], [2.49, 1.28, 37.88], [1.98, 2.8, 37.88], [2.52, 3.57, 36.61], [4.13, 3.57, 36.61], [4.68, 4.33, 35.34], [1.98, 2.8, 35.34], [2.52, 3.57, 34.07], [4.13, 3.57, 34.07], [4.69, 4.34, 32.83], [1.98, 2.81, 32.8], [2.53, 3.59, 31.52], [4.12, 3.56, 31.5], [4.81, 4.49, 30.53], [1.96, 2.74, 30.3], [2.66, 6.01, 42.7], [4.05, 1.21, 42.9], [4.65, 2.05, 41.74], [-0.2, 2.02, 41.72], [0.37, 2.81, 40.39], [4.1, 1.28, 40.4], [4.65, 2.04, 39.15], [-0.18, 2.04, 39.15], [2.55, 5.85, 37.88], [4.1, 1.28, 37.88], [4.65, 2.04, 36.61], [-0.18, 2.04, 36.61], [0.37, 2.8, 35.34], [4.1, 1.28, 35.34], [4.65, 2.04, 34.07], [-0.18, 2.04, 34.07], [0.36, 2.81, 32.81], [4.11, 1.28, 32.82], [4.65, 2.05, 31.5], [-0.2, 2.02, 31.5], [0.36, 2.9, 30.34], [4.05, 1.26, 30.33], [0.48, 2.96, 42.7], [-0.2, 4.26, 42.9], [0.4, 5.1, 41.74], [1.99, 5.07, 41.72], [2.56, 5.86, 40.39], [-0.15, 4.33, 40.4], [0.4, 5.09, 39.15], [2.01, 5.09, 39.15], [0.37, 2.8, 37.88], [-0.15, 4.33, 37.88], [0.4, 5.09, 36.61], [2.01, 5.09, 36.61], [2.55, 5.85, 35.34], [-0.15, 4.33, 35.34], [0.4, 5.09, 34.07], [2.01, 5.09, 34.07], [2.56, 5.85, 32.8], [-0.14, 4.33, 32.83], [0.41, 5.09, 31.5], [2.0, 5.08, 31.5], [2.59, 5.94, 30.3], [-0.19, 4.29, 30.35], [4.79, 4.49, 42.7], [4.11, 5.78, 42.9], [0.34, 0.52, 41.74], [1.93, 0.49, 41.72], [2.5, 1.28, 40.39], [4.16, 5.85, 40.4], [0.34, 0.52, 39.15], [1.95, 0.52, 39.15], [4.68, 4.33, 37.88], [4.16, 5.85, 37.88], [0.34, 0.52, 36.61], [1.95, 0.52, 36.61], [2.49, 1.28, 35.34], [4.16, 5.85, 35.34], [0.34, 0.52, 34.07], [1.95, 0.52, 34.07], [2.5, 1.29, 32.84], [4.17, 5.86, 32.82], [0.34, 0.53, 31.51], [1.94, 0.51, 31.52], [2.63, 1.4, 30.54], [4.16, 5.8, 30.34]], "largest_force_eV_per_A": 0.205}, "run_times": ["structure search with the learned potential PET-MAD and D3 (136 atoms): 639 s on 16 vCPUs (Intel Xeon).", "r²SCAN+rVV10 potentials and edges of a bulk crystal in our DFT code, 2 runs (2 to 8 atoms): 5 to 7 s each on 16 vCPUs (AMD EPYC).", "HSE06 band edges of a bulk crystal in our DFT code, 2 runs (2 to 8 atoms): 6 to 11 s each on 16 vCPUs (AMD EPYC).", "r²SCAN+rVV10 relaxation of a slab in our DFT code, 3 runs (48 to 136 atoms): 49 to 938 s each on 16 vCPUs (AMD EPYC).", "r²SCAN+rVV10 single point of a slab in our DFT code, 3 runs (48 to 136 atoms): 23 to 128 s each on 16 vCPUs (AMD EPYC)."]}